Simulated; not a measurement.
{"series": "Thermal ALD on Rh(111) with CH3OH", "what_changes": "the metal's precursor", "about": "These values are gathered from the members' own records, and the series may have further members that aren't given here. A pair of members is compared in the methods that have both. The methods disagree on it if two put it in opposite orders, each by more than any stated margin, and it's otherwise too close to tell if one is within that margin. Signs are counted likewise. A percentage is null where the mean size is within the margin. Agreement between methods doesn't show that they're right.", "quantities": [{"quantity": "the lowest temperature at which the film grows, limited or not, in K", "methods_and_checks": ["Our own mean-field simulations of thermal ALD on one face of the film, every 25 °C from 50 to 650 °C, with rate constants from plane-wave DFT: rev-vdW-DF2's structures and vibrations, and each functional's single points. Doses are 10 Pa of the precursor for 2 s and 100 Pa of each co-reactant for 10 s. optB88-vdW is close kin to rev-vdW-DF2, and RPBE has no dispersion, which can give a molecule a false barrier to landing. The model has only the film's own surface and buries free carbon only where a quantity says so, so it can miss the decomposition that ends a real window. It assumes that by-products never return, so that an uphill cycle can run, that a dose of Si or B limits itself, and that just one layer of a compound film can react in a cycle, and mixes freely. It also assumes that H and a co-reactant's own species don't crowd the precursor's, though in DFT's layers they do. Many windows rest on that, so a note gives rev-vdW-DF2's value with shared crowding where it differs. Each cycle has its own list of steps, whose choice can change a carbon-bearing precursor's growth hundreds of times, and decide whether there is any. A full layer can jam, since a step's products need their whole size in it, which can give a false lack of growth. Growth can be very sensitive to those sizes: making one residue 7% smaller cut one cycle's a hundredfold, and giving fragments that differ only in H their own sizes, in place of one, moved some onsets by over 200 K, in several functionals alike. Growth counts as the film's where it's near its composition, the precursor doesn't go on depositing with its residues, and no one foreign solid stays favoured, with over one atom a nm² of its foreign elements on the face, through all the doses (in unlimited growth, the precursor's) of the last cycle, or of most of the last ones where they swing. One usually is after some dose, so a real film may be impure. Growth doesn't count as self-limited where a longer dose of the precursor, or of a co-reactant with Al or Zn, was found to raise the deposit steeply, to several layers. All four functionals put every checked deposition from a halide, a carbonyl or RuO4 too far uphill, by about half of its enthalpy's mean size, so a lack of growth, or etching, may be false even where they agree. This model missed our pass mark against published processes (70% of each outcome right, and temperatures within 50 K, better than guessing their median and 75% in order). So did an earlier version, whose cases guided its changes. It ran at its own doses, on flat faces, and is fitted to no case, but wasn't built blind to any. Growth counted, self-limited or not, at any temperature that the paper tried, unless one foreign solid stayed favoured. The figures are rev-vdW-DF2's. Its new cases are too few for a pass. Of 6 processes that grew the metal, it grew it in 3, but all of those are just old cases with one more dose. In 6 that grew an oxide or a nitride, it grew no metal, but nothing else either. For 7 precursors, its temperatures of decomposition were a mean 219 K from the published ones (42% of the absolute temperature; +162 K with its sign), or 120 K (23%; +40 K) if their carbon can become graphite, against 85 K for guessing their median. Many of the published ones are only upper bounds, and one is disputed. On the old cases, which are no test of the changes, it grew the metal in 19 of the 24 that did (RPBE in 4, and rev-vdW-DF2 in 2 if every adsorbate crowds every other), and wrongly in 3 of the 11 that didn't. It was off by 78 K (16%; +58 K) in 18 lowest reported temperatures of growth, against 47 K for guessing, and by 267 K (50%; +255 K) in 8 of decomposition, or 126 K (24%; +37 K) with graphite, against 86 K. Temperatures outside 50 to 650 °C count as those ends, and without graphite 9 of the 15 precursors didn't decompose below 650 °C. Most of the processes that grew the metal burn the ligands of Ru, Rh or Ir, and none confirms the model's growth from a chloride, or of a silicide or an aluminide. The model also missed our pass mark on published processes for Co, Cu, Ni, Pt, W and four nitrides, with no silicide or aluminide among them. They were listed beforehand, but the model was then changed after runs on closely related cycles, and a few weren't calculated. In rev-vdW-DF2 it grew the metal in 13 of 15 that did (7 if every adsorbate crowds every other, and 4 in RPBE), though two of those were only a Cu precursor's own decomposition. The count stayed at 13 until more of nitrogen's steps were added, which made it 14, but that came after these results had been seen, so the gain is no test. It grew the metal in just 2 of 12 more that had been set aside as poorer tests. It grew a conducting nitride in 2 of 10 that did, and only from 450 °C. Of 28 that gave an oxide, another nitride or nothing, it wrongly grew the conductor in 11 (4 with that crowding), and nothing in 14. With O₂ or O₃ as the only co-reactant, all 12 processes of Co, Cu, Ni and W really gave oxides, but it gave the metal in 7. It was off by a mean 122 K (23% of the absolute temperature; +89 K with its sign) in 11 lowest reported temperatures of growth, most of all on the nitrides, against 79 K for guessing their median. In 11 temperatures of decomposition, many only bounds and none on Cu or Ni, it was off by 264 K (51%; +264 K), or 135 K (26%; +84 K) with graphite, against 66 K. Those figures count as 650 °C the 2 that didn't grow below that, and the 7 that didn't decompose (1 with graphite)."], "members": [{"member": "Rh(C2H4)2(acac)", "note": "None up to 923 K in rev-vdW-DF2, r²SCAN+rVV10, optB88-vdW and RPBE. The cycles already deposit from 773 K in rev-vdW-DF2 (solid C), 673 K in r²SCAN+rVV10 (solid C) and 648 K in optB88-vdW (solid C), and only the favouring of that solid keeps this from counting. How much of it would form wasn't calculated. The precursor's carbon has no sink in the model's main runs, so any that stays shuts the face, and limits the growth by assumption. A lack of deposition by the precursor alone, or a window's upper end, is therefore no sign that it's stable. In the other limit, if its carbon can also become graphite with no barrier, which may be too easy, the precursor alone first goes on depositing at 150 °C in rev-vdW-DF2. Only bare C atoms and chains become graphite, so any other fragments can jam the face, and delay that by over 100 K. Near or below the simulated amounts of CHC*, DFT's layers rebuild the face or react, so their saturation is unsure, and a real face may go on reacting."}, {"member": "Rh(C2H4)2Cp", "note": "None up to 923 K in rev-vdW-DF2, r²SCAN+rVV10, optB88-vdW and RPBE. The cycles already deposit from 923 K in rev-vdW-DF2 (solid C) and 873 K in optB88-vdW (solid C), and only the favouring of that solid keeps this from counting. How much of it would form wasn't calculated. The precursor's carbon has no sink in the model's main runs, so any that stays shuts the face, and limits the growth by assumption. A lack of deposition by the precursor alone, or a window's upper end, is therefore no sign that it's stable. In the other limit, if its carbon can also become graphite with no barrier, which may be too easy, the precursor alone first goes on depositing at 350 °C in rev-vdW-DF2. Only bare C atoms and chains become graphite, so any other fragments can jam the face, and delay that by over 100 K."}, {"member": "Rh(CH2CHCH2)(CO)2", "note": "None up to 923 K in rev-vdW-DF2, r²SCAN+rVV10, optB88-vdW and RPBE. How much of it would form wasn't calculated. The precursor's carbon has no sink in the model's main runs, so any that stays shuts the face, and limits the growth by assumption. A lack of deposition by the precursor alone, or a window's upper end, is therefore no sign that it's stable. In the other limit, if its carbon can also become graphite with no barrier, which may be too easy, the precursor alone first goes on depositing at 200 °C in rev-vdW-DF2. Only bare C atoms and chains become graphite, so any other fragments can jam the face, and delay that by over 100 K."}, {"member": "Rh(CH2CHCH2)3", "note": "None up to 923 K in rev-vdW-DF2, r²SCAN+rVV10, optB88-vdW and RPBE. The cycles already deposit from 673 K in rev-vdW-DF2 (solid C), 698 K in r²SCAN+rVV10 (solid C) and 573 K in optB88-vdW (solid C), and only the favouring of that solid keeps this from counting. How much of it would form wasn't calculated. As the precursor lands, a ligand already lets go of much of its hold on the metal, so its binding includes that, and its first barriers aren't those of the whole molecule. Whether a search finds such a form is partly chance, and can make similar precursors' binding differ by over 2 eV. The precursor's carbon has no sink in the model's main runs, so any that stays shuts the face, and limits the growth by assumption. A lack of deposition by the precursor alone, or a window's upper end, is therefore no sign that it's stable. In the other limit, if its carbon can also become graphite with no barrier, which may be too easy, the precursor alone first goes on depositing at 175 °C in rev-vdW-DF2. Only bare C atoms and chains become graphite, so any other fragments can jam the face, and delay that by over 100 K."}, {"member": "Rh(CH2CHCHCH2)Cp", "note": "None up to 923 K in rev-vdW-DF2, r²SCAN+rVV10, optB88-vdW and RPBE. The cycles already deposit from 798 K in rev-vdW-DF2 (solid C), 823 K in r²SCAN+rVV10 (solid C) and 773 K in optB88-vdW (solid C), and only the favouring of that solid keeps this from counting. How much of it would form wasn't calculated. As the precursor lands, a ligand already lets go of much of its hold on the metal, so its binding includes that, and its first barriers aren't those of the whole molecule. Whether a search finds such a form is partly chance, and can make similar precursors' binding differ by over 2 eV. The precursor's carbon has no sink in the model's main runs, so any that stays shuts the face, and limits the growth by assumption. A lack of deposition by the precursor alone, or a window's upper end, is therefore no sign that it's stable. In the other limit, if its carbon can also become graphite with no barrier, which may be too easy, the precursor alone first goes on depositing at 450 °C in rev-vdW-DF2. Only bare C atoms and chains become graphite, so any other fragments can jam the face, and delay that by over 100 K."}, {"member": "Rh(EtCp)(CO)2", "note": "None up to 923 K in rev-vdW-DF2, r²SCAN+rVV10, optB88-vdW and RPBE. The cycles already deposit from 748 K in rev-vdW-DF2 (solid C), 798 K in r²SCAN+rVV10 (solid C), 598 K in optB88-vdW (solid C) and 348 K in RPBE (solid C), and only the favouring of that solid keeps this from counting. How much of it would form wasn't calculated. The precursor's carbon has no sink in the model's main runs, so any that stays shuts the face, and limits the growth by assumption. A lack of deposition by the precursor alone, or a window's upper end, is therefore no sign that it's stable. In the other limit, if its carbon can also become graphite with no barrier, which may be too easy, the precursor alone first goes on depositing at 325 °C in rev-vdW-DF2. Only bare C atoms and chains become graphite, so any other fragments can jam the face, and delay that by over 100 K. Growth counts as self-limited at 125 °C in RPBE, though it's unlimited at a lower temperature. Only thresholds tell the two apart, so it may still rise in step with the dose."}, {"member": "Rh(EtCp)(chd)", "note": "None up to 923 K in rev-vdW-DF2, r²SCAN+rVV10, optB88-vdW and RPBE. The cycles already deposit from 898 K in optB88-vdW (solid C), and only the favouring of that solid keeps this from counting. How much of it would form wasn't calculated. The precursor's carbon has no sink in the model's main runs, so any that stays shuts the face, and limits the growth by assumption. A lack of deposition by the precursor alone, or a window's upper end, is therefore no sign that it's stable. In the other limit, if its carbon can also become graphite with no barrier, which may be too easy, the precursor alone first goes on depositing at 325 °C in rev-vdW-DF2. Only bare C atoms and chains become graphite, so any other fragments can jam the face, and delay that by over 100 K."}, {"member": "Rh(EtCp)(cod)", "note": "None up to 923 K in rev-vdW-DF2, r²SCAN+rVV10, optB88-vdW and RPBE. The precursor's carbon has no sink in the model's main runs, so any that stays shuts the face, and limits the growth by assumption. A lack of deposition by the precursor alone, or a window's upper end, is therefore no sign that it's stable. In the other limit, if its carbon can also become graphite with no barrier, which may be too easy, the precursor alone first goes on depositing at 325 °C in rev-vdW-DF2. Only bare C atoms and chains become graphite, so any other fragments can jam the face, and delay that by over 100 K."}, {"member": "Rh(Me-amd)(CO)2", "note": "None up to 923 K in rev-vdW-DF2, r²SCAN+rVV10 and optB88-vdW. How much of it would form wasn't calculated. The precursor's carbon has no sink in the model's main runs, so any that stays shuts the face, and limits the growth by assumption. A lack of deposition by the precursor alone, or a window's upper end, is therefore no sign that it's stable. In the other limit, if its carbon can also become graphite with no barrier, which may be too easy, the precursor alone first goes on depositing at 275 °C in rev-vdW-DF2. Only bare C atoms and chains become graphite, so any other fragments can jam the face, and delay that by over 100 K. Growth counts as self-limited at 300 °C in rev-vdW-DF2; 150 to 375 °C in RPBE, though it's unlimited at a lower temperature. Only thresholds tell the two apart, so it may still rise in step with the dose.", "RPBE": 348.0}, {"member": "Rh(MeCp)(chd)", "note": "None up to 923 K in rev-vdW-DF2, r²SCAN+rVV10, optB88-vdW and RPBE. The cycles already deposit from 898 K in rev-vdW-DF2 (solid C) and 823 K in optB88-vdW (solid C), and only the favouring of that solid keeps this from counting. How much of it would form wasn't calculated. The precursor's carbon has no sink in the model's main runs, so any that stays shuts the face, and limits the growth by assumption. A lack of deposition by the precursor alone, or a window's upper end, is therefore no sign that it's stable. In the other limit, if its carbon can also become graphite with no barrier, which may be too easy, the precursor alone first goes on depositing at 375 °C in rev-vdW-DF2. Only bare C atoms and chains become graphite, so any other fragments can jam the face, and delay that by over 100 K."}, {"member": "Rh(acac)(CO)2", "note": "None up to 923 K in rev-vdW-DF2, r²SCAN+rVV10, optB88-vdW and RPBE. How much of it would form wasn't calculated. The precursor's carbon has no sink in the model's main runs, so any that stays shuts the face, and limits the growth by assumption. A lack of deposition by the precursor alone, or a window's upper end, is therefore no sign that it's stable. In the other limit, if its carbon can also become graphite with no barrier, which may be too easy, the precursor alone first goes on depositing at 150 °C in rev-vdW-DF2. Only bare C atoms and chains become graphite, so any other fragments can jam the face, and delay that by over 100 K. Near or below the simulated amounts of CHC*, DFT's layers rebuild the face or react, so their saturation is unsure, and a real face may go on reacting."}, {"member": "Rh(acac)(cod)", "note": "None up to 923 K in rev-vdW-DF2, r²SCAN+rVV10, optB88-vdW and RPBE. The cycles already deposit from 923 K in optB88-vdW (solid C), and only the favouring of that solid keeps this from counting. How much of it would form wasn't calculated. The precursor's carbon has no sink in the model's main runs, so any that stays shuts the face, and limits the growth by assumption. A lack of deposition by the precursor alone, or a window's upper end, is therefore no sign that it's stable. In the other limit, if its carbon can also become graphite with no barrier, which may be too easy, the precursor alone first goes on depositing at 375 °C in rev-vdW-DF2. Only bare C atoms and chains become graphite, so any other fragments can jam the face, and delay that by over 100 K."}, {"member": "Rh(acac)3", "note": "None up to 923 K in rev-vdW-DF2, r²SCAN+rVV10, optB88-vdW and RPBE. The precursor's carbon has no sink in the model's main runs, so any that stays shuts the face, and limits the growth by assumption. A lack of deposition by the precursor alone, or a window's upper end, is therefore no sign that it's stable. In the other limit, if its carbon can also become graphite with no barrier, which may be too easy, the precursor alone first goes on depositing at 225 °C in rev-vdW-DF2. Only bare C atoms and chains become graphite, so any other fragments can jam the face, and delay that by over 100 K."}, {"member": "Rh(cod)Cp", "note": "None up to 923 K in rev-vdW-DF2, r²SCAN+rVV10, optB88-vdW and RPBE. The cycles already deposit from 898 K in optB88-vdW (solid C), and only the favouring of that solid keeps this from counting. How much of it would form wasn't calculated. The precursor's carbon has no sink in the model's main runs, so any that stays shuts the face, and limits the growth by assumption. A lack of deposition by the precursor alone, or a window's upper end, is therefore no sign that it's stable. In the other limit, if its carbon can also become graphite with no barrier, which may be too easy, the precursor alone first goes on depositing at 375 °C in rev-vdW-DF2. Only bare C atoms and chains become graphite, so any other fragments can jam the face, and delay that by over 100 K."}, {"member": "Rh(hfac)(CO)2", "note": "None up to 923 K in rev-vdW-DF2, r²SCAN+rVV10, optB88-vdW and RPBE. The cycles already deposit from 823 K in rev-vdW-DF2 (solid C), 823 K in r²SCAN+rVV10 (solid C) and 823 K in optB88-vdW (solid C), and only the favouring of that solid keeps this from counting. How much of it would form wasn't calculated. The precursor's carbon has no sink in the model's main runs, so any that stays shuts the face, and limits the growth by assumption. A lack of deposition by the precursor alone, or a window's upper end, is therefore no sign that it's stable. In the other limit, if its carbon can also become graphite with no barrier, which may be too easy, the precursor alone still stops up to 650 °C in rev-vdW-DF2. Other residues, or fragments that don't reach bare C, can still shut the face, so that is no sign of stability either."}, {"member": "RhCl3", "note": "In rev-vdW-DF2, if it is as volatile as RhI3, RhCl3's dose is over 10,000 times its vapour pressure at 50 to 575 °C, so it would probably just condense there. The model doesn't let it, so any growth there may be false.", "r²SCAN+rVV10": 548.0, "optB88-vdW": 523.0, "RPBE": 423.0}, {"member": "RhCp(CO)2", "note": "None up to 923 K in rev-vdW-DF2, r²SCAN+rVV10, optB88-vdW and RPBE. The cycles already deposit from 898 K in rev-vdW-DF2 (solid C) and 873 K in optB88-vdW (solid C), and only the favouring of that solid keeps this from counting. How much of it would form wasn't calculated. The precursor's carbon has no sink in the model's main runs, so any that stays shuts the face, and limits the growth by assumption. A lack of deposition by the precursor alone, or a window's upper end, is therefore no sign that it's stable. In the other limit, if its carbon can also become graphite with no barrier, which may be too easy, the precursor alone first goes on depositing at 400 °C in rev-vdW-DF2. Only bare C atoms and chains become graphite, so any other fragments can jam the face, and delay that by over 100 K."}, {"member": "RhF6", "note": "The cycles already deposit from 423 K in optB88-vdW (solid RhF3), and only the favouring of that solid keeps this from counting. How much of it would form wasn't calculated. At 300 °C rev-vdW-DF2 favours solid RhF3 after RhF6, by 0.72 eV an atom; and C after CH3OH, by 0.38 eV an atom. The model keeps such atoms on top, for another dose to remove, so a real film may be less pure, or that solid. RhF4 or RhF5 leaves as fast as its vapour pressure in the model allows at 75 to 125 °C in rev-vdW-DF2; 150 to 225 °C in r²SCAN+rVV10; 125 to 200 °C in optB88-vdW. That rate is an upper bound, and the pressure can be several powers of ten off, so any etching, onset or end of growth there is unsure. At 150 °C in optB88-vdW the cycles don't settle, but swing, and their mean is given. Such swings need the model's uniform layer, and may not be real. Up to 400 °C the film is etched as RhF4 in only some functionals (350 to 375 °C in RPBE), so that may be their error. Up to 400 °C the film is etched as RhF5 in only some functionals (400 °C in RPBE), so that may be their error. Near or below the simulated amounts of F*, DFT's layers rebuild the face or react, so their saturation is unsure, and a real face may go on reacting.", "r²SCAN+rVV10": 448.0, "optB88-vdW": 448.0, "RPBE": 548.0}, {"member": "RhH(CO)4", "note": "Perhaps lower in rev-vdW-DF2, optB88-vdW and RPBE. The precursor's carbon has no sink in the model's main runs, so any that stays shuts the face, and limits the growth by assumption. A lack of deposition by the precursor alone, or a window's upper end, is therefore no sign that it's stable. In the other limit, if its carbon can also become graphite with no barrier, which may be too easy, the precursor alone first goes on depositing at 75 °C in rev-vdW-DF2. Only bare C atoms and chains become graphite, so any other fragments can jam the face, and delay that by over 100 K.", "optB88-vdW": 323.0, "RPBE": 323.0}, {"member": "RhH(PF3)4", "note": "None up to 923 K in rev-vdW-DF2 and RPBE. Perhaps lower in r²SCAN+rVV10 and optB88-vdW. How much of it would form wasn't calculated. Growth counts as self-limited at 200 to 225 °C in rev-vdW-DF2; 200 to 250 °C in r²SCAN+rVV10; 200 to 225 °C in optB88-vdW, though it's unlimited at a lower temperature. Only thresholds tell the two apart, so it may still rise in step with the dose.", "r²SCAN+rVV10": 323.0, "optB88-vdW": 323.0}, {"member": "[RhCl(CO)2]2", "note": "The precursor's carbon has no sink in the model's main runs, so any that stays shuts the face, and limits the growth by assumption. A lack of deposition by the precursor alone, or a window's upper end, is therefore no sign that it's stable. In the other limit, if its carbon can also become graphite with no barrier, which may be too easy, the precursor alone first goes on depositing at 250 °C in rev-vdW-DF2. Only bare C atoms and chains become graphite, so any other fragments can jam the face, and delay that by over 100 K. RhCl3 (which is assumed to be as volatile as RhI3) leaves as fast as its vapour pressure in the model allows at 475 to 650 °C in rev-vdW-DF2; 550 to 650 °C in r²SCAN+rVV10; 525 to 650 °C in optB88-vdW. That rate is an upper bound, and the pressure can be several powers of ten off, so any etching, onset or end of growth there is unsure. At 250 °C in rev-vdW-DF2; 300 to 325 °C in r²SCAN+rVV10; 250 to 275 °C in optB88-vdW the face grows under a layer of RhCl3*, whose volatility is assumed and whose size is rough, so that growth may be false.", "r²SCAN+rVV10": 573.0, "optB88-vdW": 523.0, "RPBE": 423.0}, {"member": "[RhCl(PF3)2]2", "note": "RhCl3 (which is assumed to be as volatile as RhI3) leaves as fast as its vapour pressure in the model allows at 550 to 625 °C in r²SCAN+rVV10; 525 °C in optB88-vdW. That rate is an upper bound, and the pressure can be several powers of ten off, so any etching, onset or end of growth there is unsure. Growth counts as self-limited at 425 to 450 °C in r²SCAN+rVV10, though it's unlimited at a lower temperature. Only thresholds tell the two apart, so it may still rise in step with the dose.", "r²SCAN+rVV10": 673.0, "optB88-vdW": 623.0, "RPBE": 548.0}]}, {"quantity": "the lowest temperature at which the precursor by itself goes on depositing its metal, or a carbide, nitride, oxide or phosphide of it, in K", "methods_and_checks": ["Our own mean-field simulations of thermal ALD on one face of the film, every 25 °C from 50 to 650 °C, with rate constants from plane-wave DFT: rev-vdW-DF2's structures and vibrations, and each functional's single points. Doses are 10 Pa of the precursor for 2 s and 100 Pa of each co-reactant for 10 s. optB88-vdW is close kin to rev-vdW-DF2, and RPBE has no dispersion, which can give a molecule a false barrier to landing. The model has only the film's own surface and buries free carbon only where a quantity says so, so it can miss the decomposition that ends a real window. It assumes that by-products never return, so that an uphill cycle can run, that a dose of Si or B limits itself, and that just one layer of a compound film can react in a cycle, and mixes freely. It also assumes that H and a co-reactant's own species don't crowd the precursor's, though in DFT's layers they do. Many windows rest on that, so a note gives rev-vdW-DF2's value with shared crowding where it differs. Each cycle has its own list of steps, whose choice can change a carbon-bearing precursor's growth hundreds of times, and decide whether there is any. A full layer can jam, since a step's products need their whole size in it, which can give a false lack of growth. Growth can be very sensitive to those sizes: making one residue 7% smaller cut one cycle's a hundredfold, and giving fragments that differ only in H their own sizes, in place of one, moved some onsets by over 200 K, in several functionals alike. Growth counts as the film's where it's near its composition, the precursor doesn't go on depositing with its residues, and no one foreign solid stays favoured, with over one atom a nm² of its foreign elements on the face, through all the doses (in unlimited growth, the precursor's) of the last cycle, or of most of the last ones where they swing. One usually is after some dose, so a real film may be impure. Growth doesn't count as self-limited where a longer dose of the precursor, or of a co-reactant with Al or Zn, was found to raise the deposit steeply, to several layers. All four functionals put every checked deposition from a halide, a carbonyl or RuO4 too far uphill, by about half of its enthalpy's mean size, so a lack of growth, or etching, may be false even where they agree. This model missed our pass mark against published processes (70% of each outcome right, and temperatures within 50 K, better than guessing their median and 75% in order). So did an earlier version, whose cases guided its changes. It ran at its own doses, on flat faces, and is fitted to no case, but wasn't built blind to any. Growth counted, self-limited or not, at any temperature that the paper tried, unless one foreign solid stayed favoured. The figures are rev-vdW-DF2's. Its new cases are too few for a pass. Of 6 processes that grew the metal, it grew it in 3, but all of those are just old cases with one more dose. In 6 that grew an oxide or a nitride, it grew no metal, but nothing else either. For 7 precursors, its temperatures of decomposition were a mean 219 K from the published ones (42% of the absolute temperature; +162 K with its sign), or 120 K (23%; +40 K) if their carbon can become graphite, against 85 K for guessing their median. Many of the published ones are only upper bounds, and one is disputed. On the old cases, which are no test of the changes, it grew the metal in 19 of the 24 that did (RPBE in 4, and rev-vdW-DF2 in 2 if every adsorbate crowds every other), and wrongly in 3 of the 11 that didn't. It was off by 78 K (16%; +58 K) in 18 lowest reported temperatures of growth, against 47 K for guessing, and by 267 K (50%; +255 K) in 8 of decomposition, or 126 K (24%; +37 K) with graphite, against 86 K. Temperatures outside 50 to 650 °C count as those ends, and without graphite 9 of the 15 precursors didn't decompose below 650 °C. Most of the processes that grew the metal burn the ligands of Ru, Rh or Ir, and none confirms the model's growth from a chloride, or of a silicide or an aluminide. The model also missed our pass mark on published processes for Co, Cu, Ni, Pt, W and four nitrides, with no silicide or aluminide among them. They were listed beforehand, but the model was then changed after runs on closely related cycles, and a few weren't calculated. In rev-vdW-DF2 it grew the metal in 13 of 15 that did (7 if every adsorbate crowds every other, and 4 in RPBE), though two of those were only a Cu precursor's own decomposition. The count stayed at 13 until more of nitrogen's steps were added, which made it 14, but that came after these results had been seen, so the gain is no test. It grew the metal in just 2 of 12 more that had been set aside as poorer tests. It grew a conducting nitride in 2 of 10 that did, and only from 450 °C. Of 28 that gave an oxide, another nitride or nothing, it wrongly grew the conductor in 11 (4 with that crowding), and nothing in 14. With O₂ or O₃ as the only co-reactant, all 12 processes of Co, Cu, Ni and W really gave oxides, but it gave the metal in 7. It was off by a mean 122 K (23% of the absolute temperature; +89 K with its sign) in 11 lowest reported temperatures of growth, most of all on the nitrides, against 79 K for guessing their median. In 11 temperatures of decomposition, many only bounds and none on Cu or Ni, it was off by 264 K (51%; +264 K), or 135 K (26%; +84 K) with graphite, against 66 K. Those figures count as 650 °C the 2 that didn't grow below that, and the 7 that didn't decompose (1 with graphite)."], "members": [{"member": "Rh(C2H4)2(acac)", "note": "No temperature can be given in rev-vdW-DF2, r²SCAN+rVV10, optB88-vdW and RPBE. The precursor's carbon has no sink in the model's main runs, so any that stays shuts the face, and limits the growth by assumption. A lack of deposition by the precursor alone, or a window's upper end, is therefore no sign that it's stable. In the other limit, if its carbon can also become graphite with no barrier, which may be too easy, the precursor alone first goes on depositing at 150 °C in rev-vdW-DF2. Only bare C atoms and chains become graphite, so any other fragments can jam the face, and delay that by over 100 K. Near or below the simulated amounts of CHC*, DFT's layers rebuild the face or react, so their saturation is unsure, and a real face may go on reacting."}, {"member": "Rh(C2H4)2Cp", "note": "No temperature can be given in rev-vdW-DF2, r²SCAN+rVV10, optB88-vdW and RPBE. The precursor's carbon has no sink in the model's main runs, so any that stays shuts the face, and limits the growth by assumption. A lack of deposition by the precursor alone, or a window's upper end, is therefore no sign that it's stable. In the other limit, if its carbon can also become graphite with no barrier, which may be too easy, the precursor alone first goes on depositing at 350 °C in rev-vdW-DF2. Only bare C atoms and chains become graphite, so any other fragments can jam the face, and delay that by over 100 K."}, {"member": "Rh(CH2CHCH2)(CO)2", "note": "With shared crowding, 473 K. The precursor's carbon has no sink in the model's main runs, so any that stays shuts the face, and limits the growth by assumption. A lack of deposition by the precursor alone, or a window's upper end, is therefore no sign that it's stable. In the other limit, if its carbon can also become graphite with no barrier, which may be too easy, the precursor alone first goes on depositing at 200 °C in rev-vdW-DF2. Only bare C atoms and chains become graphite, so any other fragments can jam the face, and delay that by over 100 K.", "rev-vdW-DF2": 498.0, "r²SCAN+rVV10": 498.0, "optB88-vdW": 473.0, "RPBE": 473.0}, {"member": "Rh(CH2CHCH2)3", "note": "No temperature can be given in RPBE. With shared crowding, 698 K. As the precursor lands, a ligand already lets go of much of its hold on the metal, so its binding includes that, and its first barriers aren't those of the whole molecule. Whether a search finds such a form is partly chance, and can make similar precursors' binding differ by over 2 eV. The precursor's carbon has no sink in the model's main runs, so any that stays shuts the face, and limits the growth by assumption. A lack of deposition by the precursor alone, or a window's upper end, is therefore no sign that it's stable. In the other limit, if its carbon can also become graphite with no barrier, which may be too easy, the precursor alone first goes on depositing at 175 °C in rev-vdW-DF2. Only bare C atoms and chains become graphite, so any other fragments can jam the face, and delay that by over 100 K.", "rev-vdW-DF2": 673.0, "r²SCAN+rVV10": 698.0, "optB88-vdW": 573.0}, {"member": "Rh(CH2CHCHCH2)Cp", "note": "No temperature can be given in RPBE. As the precursor lands, a ligand already lets go of much of its hold on the metal, so its binding includes that, and its first barriers aren't those of the whole molecule. Whether a search finds such a form is partly chance, and can make similar precursors' binding differ by over 2 eV. The precursor's carbon has no sink in the model's main runs, so any that stays shuts the face, and limits the growth by assumption. A lack of deposition by the precursor alone, or a window's upper end, is therefore no sign that it's stable. In the other limit, if its carbon can also become graphite with no barrier, which may be too easy, the precursor alone first goes on depositing at 450 °C in rev-vdW-DF2. Only bare C atoms and chains become graphite, so any other fragments can jam the face, and delay that by over 100 K.", "rev-vdW-DF2": 823.0, "r²SCAN+rVV10": 848.0, "optB88-vdW": 798.0}, {"member": "Rh(EtCp)(CO)2", "note": "With shared crowding, 673 K. The precursor's carbon has no sink in the model's main runs, so any that stays shuts the face, and limits the growth by assumption. A lack of deposition by the precursor alone, or a window's upper end, is therefore no sign that it's stable. In the other limit, if its carbon can also become graphite with no barrier, which may be too easy, the precursor alone first goes on depositing at 325 °C in rev-vdW-DF2. Only bare C atoms and chains become graphite, so any other fragments can jam the face, and delay that by over 100 K.", "rev-vdW-DF2": 773.0, "r²SCAN+rVV10": 823.0, "optB88-vdW": 673.0, "RPBE": 348.0}, {"member": "Rh(EtCp)(chd)", "note": "No temperature can be given in rev-vdW-DF2, r²SCAN+rVV10, optB88-vdW and RPBE. The precursor's carbon has no sink in the model's main runs, so any that stays shuts the face, and limits the growth by assumption. A lack of deposition by the precursor alone, or a window's upper end, is therefore no sign that it's stable. In the other limit, if its carbon can also become graphite with no barrier, which may be too easy, the precursor alone first goes on depositing at 325 °C in rev-vdW-DF2. Only bare C atoms and chains become graphite, so any other fragments can jam the face, and delay that by over 100 K."}, {"member": "Rh(EtCp)(cod)", "note": "No temperature can be given in rev-vdW-DF2, r²SCAN+rVV10, optB88-vdW and RPBE. The precursor's carbon has no sink in the model's main runs, so any that stays shuts the face, and limits the growth by assumption. A lack of deposition by the precursor alone, or a window's upper end, is therefore no sign that it's stable. In the other limit, if its carbon can also become graphite with no barrier, which may be too easy, the precursor alone first goes on depositing at 325 °C in rev-vdW-DF2. Only bare C atoms and chains become graphite, so any other fragments can jam the face, and delay that by over 100 K."}, {"member": "Rh(Me-amd)(CO)2", "note": "The precursor's carbon has no sink in the model's main runs, so any that stays shuts the face, and limits the growth by assumption. A lack of deposition by the precursor alone, or a window's upper end, is therefore no sign that it's stable. In the other limit, if its carbon can also become graphite with no barrier, which may be too easy, the precursor alone first goes on depositing at 275 °C in rev-vdW-DF2. Only bare C atoms and chains become graphite, so any other fragments can jam the face, and delay that by over 100 K.", "rev-vdW-DF2": 548.0, "r²SCAN+rVV10": 573.0, "optB88-vdW": 548.0}, {"member": "Rh(MeCp)(chd)", "note": "No temperature can be given in rev-vdW-DF2, r²SCAN+rVV10 and RPBE. The precursor's carbon has no sink in the model's main runs, so any that stays shuts the face, and limits the growth by assumption. A lack of deposition by the precursor alone, or a window's upper end, is therefore no sign that it's stable. In the other limit, if its carbon can also become graphite with no barrier, which may be too easy, the precursor alone first goes on depositing at 375 °C in rev-vdW-DF2. Only bare C atoms and chains become graphite, so any other fragments can jam the face, and delay that by over 100 K.", "optB88-vdW": 848.0}, {"member": "Rh(acac)(CO)2", "note": "No temperature can be given in RPBE. The precursor's carbon has no sink in the model's main runs, so any that stays shuts the face, and limits the growth by assumption. A lack of deposition by the precursor alone, or a window's upper end, is therefore no sign that it's stable. In the other limit, if its carbon can also become graphite with no barrier, which may be too easy, the precursor alone first goes on depositing at 150 °C in rev-vdW-DF2. Only bare C atoms and chains become graphite, so any other fragments can jam the face, and delay that by over 100 K. Near or below the simulated amounts of CHC*, DFT's layers rebuild the face or react, so their saturation is unsure, and a real face may go on reacting.", "rev-vdW-DF2": 523.0, "r²SCAN+rVV10": 548.0, "optB88-vdW": 473.0}, {"member": "Rh(acac)(cod)", "note": "No temperature can be given in rev-vdW-DF2, r²SCAN+rVV10, optB88-vdW and RPBE. The precursor's carbon has no sink in the model's main runs, so any that stays shuts the face, and limits the growth by assumption. A lack of deposition by the precursor alone, or a window's upper end, is therefore no sign that it's stable. In the other limit, if its carbon can also become graphite with no barrier, which may be too easy, the precursor alone first goes on depositing at 375 °C in rev-vdW-DF2. Only bare C atoms and chains become graphite, so any other fragments can jam the face, and delay that by over 100 K."}, {"member": "Rh(acac)3", "note": "No temperature can be given in rev-vdW-DF2, r²SCAN+rVV10, optB88-vdW and RPBE. The precursor's carbon has no sink in the model's main runs, so any that stays shuts the face, and limits the growth by assumption. A lack of deposition by the precursor alone, or a window's upper end, is therefore no sign that it's stable. In the other limit, if its carbon can also become graphite with no barrier, which may be too easy, the precursor alone first goes on depositing at 225 °C in rev-vdW-DF2. Only bare C atoms and chains become graphite, so any other fragments can jam the face, and delay that by over 100 K."}, {"member": "Rh(cod)Cp", "note": "No temperature can be given in rev-vdW-DF2, r²SCAN+rVV10, optB88-vdW and RPBE. The precursor's carbon has no sink in the model's main runs, so any that stays shuts the face, and limits the growth by assumption. A lack of deposition by the precursor alone, or a window's upper end, is therefore no sign that it's stable. In the other limit, if its carbon can also become graphite with no barrier, which may be too easy, the precursor alone first goes on depositing at 375 °C in rev-vdW-DF2. Only bare C atoms and chains become graphite, so any other fragments can jam the face, and delay that by over 100 K."}, {"member": "Rh(hfac)(CO)2", "note": "No temperature can be given in rev-vdW-DF2, r²SCAN+rVV10, optB88-vdW and RPBE. The precursor's carbon has no sink in the model's main runs, so any that stays shuts the face, and limits the growth by assumption. A lack of deposition by the precursor alone, or a window's upper end, is therefore no sign that it's stable. In the other limit, if its carbon can also become graphite with no barrier, which may be too easy, the precursor alone still stops up to 650 °C in rev-vdW-DF2. Other residues, or fragments that don't reach bare C, can still shut the face, so that is no sign of stability either."}, {"member": "RhCl3", "note": "In rev-vdW-DF2, if it is as volatile as RhI3, RhCl3's dose is over 10,000 times its vapour pressure at 50 to 575 °C, so it would probably just condense there. The model doesn't let it, so any growth there may be false.", "rev-vdW-DF2": 523.0, "r²SCAN+rVV10": 573.0, "optB88-vdW": 523.0, "RPBE": 423.0}, {"member": "RhCp(CO)2", "note": "No temperature can be given in rev-vdW-DF2, r²SCAN+rVV10, optB88-vdW and RPBE. The precursor's carbon has no sink in the model's main runs, so any that stays shuts the face, and limits the growth by assumption. A lack of deposition by the precursor alone, or a window's upper end, is therefore no sign that it's stable. In the other limit, if its carbon can also become graphite with no barrier, which may be too easy, the precursor alone first goes on depositing at 400 °C in rev-vdW-DF2. Only bare C atoms and chains become graphite, so any other fragments can jam the face, and delay that by over 100 K."}, {"member": "RhF6", "note": "None up to 923 K in rev-vdW-DF2, r²SCAN+rVV10, optB88-vdW and RPBE. RhF4 or RhF5 leaves as fast as its vapour pressure in the model allows at 100 °C in rev-vdW-DF2; 150 °C in r²SCAN+rVV10; 150 °C in optB88-vdW. That rate is an upper bound, and the pressure can be several powers of ten off, so any etching, onset or end of growth there is unsure. Near or below the simulated amounts of F*, DFT's layers rebuild the face or react, so their saturation is unsure, and a real face may go on reacting."}, {"member": "RhH(CO)4", "note": "Perhaps lower in optB88-vdW and RPBE. The precursor's carbon has no sink in the model's main runs, so any that stays shuts the face, and limits the growth by assumption. A lack of deposition by the precursor alone, or a window's upper end, is therefore no sign that it's stable. In the other limit, if its carbon can also become graphite with no barrier, which may be too easy, the precursor alone first goes on depositing at 75 °C in rev-vdW-DF2. Only bare C atoms and chains become graphite, so any other fragments can jam the face, and delay that by over 100 K.", "rev-vdW-DF2": 348.0, "optB88-vdW": 323.0, "RPBE": 323.0}, {"member": "RhH(PF3)4", "note": "None up to 923 K in RPBE. Perhaps lower in rev-vdW-DF2, r²SCAN+rVV10 and optB88-vdW.", "rev-vdW-DF2": 323.0, "r²SCAN+rVV10": 323.0, "optB88-vdW": 323.0}, {"member": "[RhCl(CO)2]2", "note": "The precursor's carbon has no sink in the model's main runs, so any that stays shuts the face, and limits the growth by assumption. A lack of deposition by the precursor alone, or a window's upper end, is therefore no sign that it's stable. In the other limit, if its carbon can also become graphite with no barrier, which may be too easy, the precursor alone first goes on depositing at 250 °C in rev-vdW-DF2. Only bare C atoms and chains become graphite, so any other fragments can jam the face, and delay that by over 100 K. RhCl3 (which is assumed to be as volatile as RhI3) leaves as fast as its vapour pressure in the model allows at 475 to 650 °C in rev-vdW-DF2; 550 to 650 °C in r²SCAN+rVV10; 525 to 650 °C in optB88-vdW. That rate is an upper bound, and the pressure can be several powers of ten off, so any etching, onset or end of growth there is unsure.", "rev-vdW-DF2": 523.0, "r²SCAN+rVV10": 573.0, "optB88-vdW": 523.0, "RPBE": 423.0}, {"member": "[RhCl(PF3)2]2", "note": "RhCl3 (which is assumed to be as volatile as RhI3) leaves as fast as its vapour pressure in the model allows at 550 to 625 °C in r²SCAN+rVV10; 525 °C in optB88-vdW. That rate is an upper bound, and the pressure can be several powers of ten off, so any etching, onset or end of growth there is unsure.", "rev-vdW-DF2": 648.0, "r²SCAN+rVV10": 698.0, "optB88-vdW": 623.0, "RPBE": 548.0}]}, {"quantity": "the lowest temperature at which one dose of the precursor by itself leaves a C atom a nm² in broken ligands, in K", "methods_and_checks": ["Our own mean-field simulations of thermal ALD on one face of the film, every 25 °C from 50 to 650 °C, with rate constants from plane-wave DFT: rev-vdW-DF2's structures and vibrations, and each functional's single points. Doses are 10 Pa of the precursor for 2 s and 100 Pa of each co-reactant for 10 s. optB88-vdW is close kin to rev-vdW-DF2, and RPBE has no dispersion, which can give a molecule a false barrier to landing. The model has only the film's own surface and buries free carbon only where a quantity says so, so it can miss the decomposition that ends a real window. It assumes that by-products never return, so that an uphill cycle can run, that a dose of Si or B limits itself, and that just one layer of a compound film can react in a cycle, and mixes freely. It also assumes that H and a co-reactant's own species don't crowd the precursor's, though in DFT's layers they do. Many windows rest on that, so a note gives rev-vdW-DF2's value with shared crowding where it differs. Each cycle has its own list of steps, whose choice can change a carbon-bearing precursor's growth hundreds of times, and decide whether there is any. A full layer can jam, since a step's products need their whole size in it, which can give a false lack of growth. Growth can be very sensitive to those sizes: making one residue 7% smaller cut one cycle's a hundredfold, and giving fragments that differ only in H their own sizes, in place of one, moved some onsets by over 200 K, in several functionals alike. Growth counts as the film's where it's near its composition, the precursor doesn't go on depositing with its residues, and no one foreign solid stays favoured, with over one atom a nm² of its foreign elements on the face, through all the doses (in unlimited growth, the precursor's) of the last cycle, or of most of the last ones where they swing. One usually is after some dose, so a real film may be impure. Growth doesn't count as self-limited where a longer dose of the precursor, or of a co-reactant with Al or Zn, was found to raise the deposit steeply, to several layers. All four functionals put every checked deposition from a halide, a carbonyl or RuO4 too far uphill, by about half of its enthalpy's mean size, so a lack of growth, or etching, may be false even where they agree. This model missed our pass mark against published processes (70% of each outcome right, and temperatures within 50 K, better than guessing their median and 75% in order). So did an earlier version, whose cases guided its changes. It ran at its own doses, on flat faces, and is fitted to no case, but wasn't built blind to any. Growth counted, self-limited or not, at any temperature that the paper tried, unless one foreign solid stayed favoured. The figures are rev-vdW-DF2's. Its new cases are too few for a pass. Of 6 processes that grew the metal, it grew it in 3, but all of those are just old cases with one more dose. In 6 that grew an oxide or a nitride, it grew no metal, but nothing else either. For 7 precursors, its temperatures of decomposition were a mean 219 K from the published ones (42% of the absolute temperature; +162 K with its sign), or 120 K (23%; +40 K) if their carbon can become graphite, against 85 K for guessing their median. Many of the published ones are only upper bounds, and one is disputed. On the old cases, which are no test of the changes, it grew the metal in 19 of the 24 that did (RPBE in 4, and rev-vdW-DF2 in 2 if every adsorbate crowds every other), and wrongly in 3 of the 11 that didn't. It was off by 78 K (16%; +58 K) in 18 lowest reported temperatures of growth, against 47 K for guessing, and by 267 K (50%; +255 K) in 8 of decomposition, or 126 K (24%; +37 K) with graphite, against 86 K. Temperatures outside 50 to 650 °C count as those ends, and without graphite 9 of the 15 precursors didn't decompose below 650 °C. Most of the processes that grew the metal burn the ligands of Ru, Rh or Ir, and none confirms the model's growth from a chloride, or of a silicide or an aluminide. The model also missed our pass mark on published processes for Co, Cu, Ni, Pt, W and four nitrides, with no silicide or aluminide among them. They were listed beforehand, but the model was then changed after runs on closely related cycles, and a few weren't calculated. In rev-vdW-DF2 it grew the metal in 13 of 15 that did (7 if every adsorbate crowds every other, and 4 in RPBE), though two of those were only a Cu precursor's own decomposition. The count stayed at 13 until more of nitrogen's steps were added, which made it 14, but that came after these results had been seen, so the gain is no test. It grew the metal in just 2 of 12 more that had been set aside as poorer tests. It grew a conducting nitride in 2 of 10 that did, and only from 450 °C. Of 28 that gave an oxide, another nitride or nothing, it wrongly grew the conductor in 11 (4 with that crowding), and nothing in 14. With O₂ or O₃ as the only co-reactant, all 12 processes of Co, Cu, Ni and W really gave oxides, but it gave the metal in 7. It was off by a mean 122 K (23% of the absolute temperature; +89 K with its sign) in 11 lowest reported temperatures of growth, most of all on the nitrides, against 79 K for guessing their median. In 11 temperatures of decomposition, many only bounds and none on Cu or Ni, it was off by 264 K (51%; +264 K), or 135 K (26%; +84 K) with graphite, against 66 K. Those figures count as 650 °C the 2 that didn't grow below that, and the 7 that didn't decompose (1 with graphite)."], "members": [{"member": "Rh(C2H4)2(acac)", "note": "None up to 923 K in RPBE. Perhaps lower in rev-vdW-DF2, r²SCAN+rVV10 and optB88-vdW. The precursor's carbon has no sink in the model's main runs, so any that stays shuts the face, and limits the growth by assumption. A lack of deposition by the precursor alone, or a window's upper end, is therefore no sign that it's stable. In the other limit, if its carbon can also become graphite with no barrier, which may be too easy, the precursor alone first goes on depositing at 150 °C in rev-vdW-DF2. Only bare C atoms and chains become graphite, so any other fragments can jam the face, and delay that by over 100 K. Near or below the simulated amounts of CHC*, DFT's layers rebuild the face or react, so their saturation is unsure, and a real face may go on reacting.", "rev-vdW-DF2": 323.0, "r²SCAN+rVV10": 323.0, "optB88-vdW": 323.0}, {"member": "Rh(C2H4)2Cp", "note": "None up to 923 K in RPBE. Perhaps lower in rev-vdW-DF2, r²SCAN+rVV10 and optB88-vdW. The precursor's carbon has no sink in the model's main runs, so any that stays shuts the face, and limits the growth by assumption. A lack of deposition by the precursor alone, or a window's upper end, is therefore no sign that it's stable. In the other limit, if its carbon can also become graphite with no barrier, which may be too easy, the precursor alone first goes on depositing at 350 °C in rev-vdW-DF2. Only bare C atoms and chains become graphite, so any other fragments can jam the face, and delay that by over 100 K.", "rev-vdW-DF2": 323.0, "r²SCAN+rVV10": 323.0, "optB88-vdW": 323.0}, {"member": "Rh(CH2CHCH2)(CO)2", "note": "Perhaps lower in rev-vdW-DF2, r²SCAN+rVV10, optB88-vdW and RPBE. The precursor's carbon has no sink in the model's main runs, so any that stays shuts the face, and limits the growth by assumption. A lack of deposition by the precursor alone, or a window's upper end, is therefore no sign that it's stable. In the other limit, if its carbon can also become graphite with no barrier, which may be too easy, the precursor alone first goes on depositing at 200 °C in rev-vdW-DF2. Only bare C atoms and chains become graphite, so any other fragments can jam the face, and delay that by over 100 K.", "rev-vdW-DF2": 323.0, "r²SCAN+rVV10": 323.0, "optB88-vdW": 323.0, "RPBE": 323.0}, {"member": "Rh(CH2CHCH2)3", "note": "Perhaps lower in rev-vdW-DF2, r²SCAN+rVV10, optB88-vdW and RPBE. As the precursor lands, a ligand already lets go of much of its hold on the metal, so its binding includes that, and its first barriers aren't those of the whole molecule. Whether a search finds such a form is partly chance, and can make similar precursors' binding differ by over 2 eV. The precursor's carbon has no sink in the model's main runs, so any that stays shuts the face, and limits the growth by assumption. A lack of deposition by the precursor alone, or a window's upper end, is therefore no sign that it's stable. In the other limit, if its carbon can also become graphite with no barrier, which may be too easy, the precursor alone first goes on depositing at 175 °C in rev-vdW-DF2. Only bare C atoms and chains become graphite, so any other fragments can jam the face, and delay that by over 100 K.", "rev-vdW-DF2": 323.0, "r²SCAN+rVV10": 323.0, "optB88-vdW": 323.0, "RPBE": 323.0}, {"member": "Rh(CH2CHCHCH2)Cp", "note": "Perhaps lower in rev-vdW-DF2, r²SCAN+rVV10, optB88-vdW and RPBE. As the precursor lands, a ligand already lets go of much of its hold on the metal, so its binding includes that, and its first barriers aren't those of the whole molecule. Whether a search finds such a form is partly chance, and can make similar precursors' binding differ by over 2 eV. The precursor's carbon has no sink in the model's main runs, so any that stays shuts the face, and limits the growth by assumption. A lack of deposition by the precursor alone, or a window's upper end, is therefore no sign that it's stable. In the other limit, if its carbon can also become graphite with no barrier, which may be too easy, the precursor alone first goes on depositing at 450 °C in rev-vdW-DF2. Only bare C atoms and chains become graphite, so any other fragments can jam the face, and delay that by over 100 K.", "rev-vdW-DF2": 323.0, "r²SCAN+rVV10": 323.0, "optB88-vdW": 323.0, "RPBE": 323.0}, {"member": "Rh(EtCp)(CO)2", "note": "Perhaps lower in rev-vdW-DF2, r²SCAN+rVV10, optB88-vdW and RPBE. The precursor's carbon has no sink in the model's main runs, so any that stays shuts the face, and limits the growth by assumption. A lack of deposition by the precursor alone, or a window's upper end, is therefore no sign that it's stable. In the other limit, if its carbon can also become graphite with no barrier, which may be too easy, the precursor alone first goes on depositing at 325 °C in rev-vdW-DF2. Only bare C atoms and chains become graphite, so any other fragments can jam the face, and delay that by over 100 K.", "rev-vdW-DF2": 323.0, "r²SCAN+rVV10": 323.0, "optB88-vdW": 323.0, "RPBE": 323.0}, {"member": "Rh(EtCp)(chd)", "note": "None up to 923 K in RPBE. Perhaps lower in rev-vdW-DF2, r²SCAN+rVV10 and optB88-vdW. The precursor's carbon has no sink in the model's main runs, so any that stays shuts the face, and limits the growth by assumption. A lack of deposition by the precursor alone, or a window's upper end, is therefore no sign that it's stable. In the other limit, if its carbon can also become graphite with no barrier, which may be too easy, the precursor alone first goes on depositing at 325 °C in rev-vdW-DF2. Only bare C atoms and chains become graphite, so any other fragments can jam the face, and delay that by over 100 K.", "rev-vdW-DF2": 323.0, "r²SCAN+rVV10": 323.0, "optB88-vdW": 323.0}, {"member": "Rh(EtCp)(cod)", "note": "None up to 923 K in RPBE. Perhaps lower in rev-vdW-DF2, r²SCAN+rVV10 and optB88-vdW. The precursor's carbon has no sink in the model's main runs, so any that stays shuts the face, and limits the growth by assumption. A lack of deposition by the precursor alone, or a window's upper end, is therefore no sign that it's stable. In the other limit, if its carbon can also become graphite with no barrier, which may be too easy, the precursor alone first goes on depositing at 325 °C in rev-vdW-DF2. Only bare C atoms and chains become graphite, so any other fragments can jam the face, and delay that by over 100 K.", "rev-vdW-DF2": 323.0, "r²SCAN+rVV10": 323.0, "optB88-vdW": 323.0}, {"member": "Rh(Me-amd)(CO)2", "note": "Perhaps lower in rev-vdW-DF2, r²SCAN+rVV10, optB88-vdW and RPBE. The precursor's carbon has no sink in the model's main runs, so any that stays shuts the face, and limits the growth by assumption. A lack of deposition by the precursor alone, or a window's upper end, is therefore no sign that it's stable. In the other limit, if its carbon can also become graphite with no barrier, which may be too easy, the precursor alone first goes on depositing at 275 °C in rev-vdW-DF2. Only bare C atoms and chains become graphite, so any other fragments can jam the face, and delay that by over 100 K.", "rev-vdW-DF2": 323.0, "r²SCAN+rVV10": 323.0, "optB88-vdW": 323.0, "RPBE": 323.0}, {"member": "Rh(MeCp)(chd)", "note": "None up to 923 K in RPBE. Perhaps lower in rev-vdW-DF2, r²SCAN+rVV10 and optB88-vdW. The precursor's carbon has no sink in the model's main runs, so any that stays shuts the face, and limits the growth by assumption. A lack of deposition by the precursor alone, or a window's upper end, is therefore no sign that it's stable. In the other limit, if its carbon can also become graphite with no barrier, which may be too easy, the precursor alone first goes on depositing at 375 °C in rev-vdW-DF2. Only bare C atoms and chains become graphite, so any other fragments can jam the face, and delay that by over 100 K.", "rev-vdW-DF2": 323.0, "r²SCAN+rVV10": 323.0, "optB88-vdW": 323.0}, {"member": "Rh(acac)(CO)2", "note": "Perhaps lower in rev-vdW-DF2, r²SCAN+rVV10, optB88-vdW and RPBE. The precursor's carbon has no sink in the model's main runs, so any that stays shuts the face, and limits the growth by assumption. A lack of deposition by the precursor alone, or a window's upper end, is therefore no sign that it's stable. In the other limit, if its carbon can also become graphite with no barrier, which may be too easy, the precursor alone first goes on depositing at 150 °C in rev-vdW-DF2. Only bare C atoms and chains become graphite, so any other fragments can jam the face, and delay that by over 100 K. Near or below the simulated amounts of CHC*, DFT's layers rebuild the face or react, so their saturation is unsure, and a real face may go on reacting.", "rev-vdW-DF2": 323.0, "r²SCAN+rVV10": 323.0, "optB88-vdW": 323.0, "RPBE": 323.0}, {"member": "Rh(acac)(cod)", "note": "None up to 923 K in RPBE. Perhaps lower in rev-vdW-DF2, r²SCAN+rVV10 and optB88-vdW. The precursor's carbon has no sink in the model's main runs, so any that stays shuts the face, and limits the growth by assumption. A lack of deposition by the precursor alone, or a window's upper end, is therefore no sign that it's stable. In the other limit, if its carbon can also become graphite with no barrier, which may be too easy, the precursor alone first goes on depositing at 375 °C in rev-vdW-DF2. Only bare C atoms and chains become graphite, so any other fragments can jam the face, and delay that by over 100 K.", "rev-vdW-DF2": 323.0, "r²SCAN+rVV10": 323.0, "optB88-vdW": 323.0}, {"member": "Rh(acac)3", "note": "None up to 923 K in RPBE. Perhaps lower in rev-vdW-DF2, r²SCAN+rVV10 and optB88-vdW. The precursor's carbon has no sink in the model's main runs, so any that stays shuts the face, and limits the growth by assumption. A lack of deposition by the precursor alone, or a window's upper end, is therefore no sign that it's stable. In the other limit, if its carbon can also become graphite with no barrier, which may be too easy, the precursor alone first goes on depositing at 225 °C in rev-vdW-DF2. Only bare C atoms and chains become graphite, so any other fragments can jam the face, and delay that by over 100 K.", "rev-vdW-DF2": 323.0, "r²SCAN+rVV10": 323.0, "optB88-vdW": 323.0}, {"member": "Rh(cod)Cp", "note": "None up to 923 K in RPBE. Perhaps lower in rev-vdW-DF2, r²SCAN+rVV10 and optB88-vdW. The precursor's carbon has no sink in the model's main runs, so any that stays shuts the face, and limits the growth by assumption. A lack of deposition by the precursor alone, or a window's upper end, is therefore no sign that it's stable. In the other limit, if its carbon can also become graphite with no barrier, which may be too easy, the precursor alone first goes on depositing at 375 °C in rev-vdW-DF2. Only bare C atoms and chains become graphite, so any other fragments can jam the face, and delay that by over 100 K.", "rev-vdW-DF2": 323.0, "r²SCAN+rVV10": 323.0, "optB88-vdW": 323.0}, {"member": "Rh(hfac)(CO)2", "note": "Perhaps lower in rev-vdW-DF2 and optB88-vdW. The precursor's carbon has no sink in the model's main runs, so any that stays shuts the face, and limits the growth by assumption. A lack of deposition by the precursor alone, or a window's upper end, is therefore no sign that it's stable. In the other limit, if its carbon can also become graphite with no barrier, which may be too easy, the precursor alone still stops up to 650 °C in rev-vdW-DF2. Other residues, or fragments that don't reach bare C, can still shut the face, so that is no sign of stability either.", "rev-vdW-DF2": 323.0, "r²SCAN+rVV10": 348.0, "optB88-vdW": 323.0, "RPBE": 498.0}, {"member": "RhCp(CO)2", "note": "The precursor's carbon has no sink in the model's main runs, so any that stays shuts the face, and limits the growth by assumption. A lack of deposition by the precursor alone, or a window's upper end, is therefore no sign that it's stable. In the other limit, if its carbon can also become graphite with no barrier, which may be too easy, the precursor alone first goes on depositing at 400 °C in rev-vdW-DF2. Only bare C atoms and chains become graphite, so any other fragments can jam the face, and delay that by over 100 K.", "rev-vdW-DF2": 348.0, "r²SCAN+rVV10": 348.0}, {"member": "RhH(CO)4", "note": "None up to 923 K in rev-vdW-DF2, r²SCAN+rVV10, optB88-vdW and RPBE. The precursor's carbon has no sink in the model's main runs, so any that stays shuts the face, and limits the growth by assumption. A lack of deposition by the precursor alone, or a window's upper end, is therefore no sign that it's stable. In the other limit, if its carbon can also become graphite with no barrier, which may be too easy, the precursor alone first goes on depositing at 75 °C in rev-vdW-DF2. Only bare C atoms and chains become graphite, so any other fragments can jam the face, and delay that by over 100 K."}, {"member": "[RhCl(CO)2]2", "note": "None up to 923 K in rev-vdW-DF2, r²SCAN+rVV10, optB88-vdW and RPBE. The precursor's carbon has no sink in the model's main runs, so any that stays shuts the face, and limits the growth by assumption. A lack of deposition by the precursor alone, or a window's upper end, is therefore no sign that it's stable. In the other limit, if its carbon can also become graphite with no barrier, which may be too easy, the precursor alone first goes on depositing at 250 °C in rev-vdW-DF2. Only bare C atoms and chains become graphite, so any other fragments can jam the face, and delay that by over 100 K. RhCl3 (which is assumed to be as volatile as RhI3) leaves as fast as its vapour pressure in the model allows at 475 to 650 °C in rev-vdW-DF2; 550 to 650 °C in r²SCAN+rVV10; 525 to 650 °C in optB88-vdW. That rate is an upper bound, and the pressure can be several powers of ten off, so any etching, onset or end of growth there is unsure."}]}, {"quantity": "the lowest temperature at which the precursor by itself goes on depositing if its carbon can also become graphite with no barrier, in K", "methods_and_checks": ["Our own mean-field simulations of thermal ALD on one face of the film, every 25 °C from 50 to 650 °C, with rate constants from plane-wave DFT: rev-vdW-DF2's structures and vibrations, and each functional's single points. Doses are 10 Pa of the precursor for 2 s and 100 Pa of each co-reactant for 10 s. optB88-vdW is close kin to rev-vdW-DF2, and RPBE has no dispersion, which can give a molecule a false barrier to landing. The model has only the film's own surface and buries free carbon only where a quantity says so, so it can miss the decomposition that ends a real window. It assumes that by-products never return, so that an uphill cycle can run, that a dose of Si or B limits itself, and that just one layer of a compound film can react in a cycle, and mixes freely. It also assumes that H and a co-reactant's own species don't crowd the precursor's, though in DFT's layers they do. Many windows rest on that, so a note gives rev-vdW-DF2's value with shared crowding where it differs. Each cycle has its own list of steps, whose choice can change a carbon-bearing precursor's growth hundreds of times, and decide whether there is any. A full layer can jam, since a step's products need their whole size in it, which can give a false lack of growth. Growth can be very sensitive to those sizes: making one residue 7% smaller cut one cycle's a hundredfold, and giving fragments that differ only in H their own sizes, in place of one, moved some onsets by over 200 K, in several functionals alike. Growth counts as the film's where it's near its composition, the precursor doesn't go on depositing with its residues, and no one foreign solid stays favoured, with over one atom a nm² of its foreign elements on the face, through all the doses (in unlimited growth, the precursor's) of the last cycle, or of most of the last ones where they swing. One usually is after some dose, so a real film may be impure. Growth doesn't count as self-limited where a longer dose of the precursor, or of a co-reactant with Al or Zn, was found to raise the deposit steeply, to several layers. All four functionals put every checked deposition from a halide, a carbonyl or RuO4 too far uphill, by about half of its enthalpy's mean size, so a lack of growth, or etching, may be false even where they agree. This model missed our pass mark against published processes (70% of each outcome right, and temperatures within 50 K, better than guessing their median and 75% in order). So did an earlier version, whose cases guided its changes. It ran at its own doses, on flat faces, and is fitted to no case, but wasn't built blind to any. Growth counted, self-limited or not, at any temperature that the paper tried, unless one foreign solid stayed favoured. The figures are rev-vdW-DF2's. Its new cases are too few for a pass. Of 6 processes that grew the metal, it grew it in 3, but all of those are just old cases with one more dose. In 6 that grew an oxide or a nitride, it grew no metal, but nothing else either. For 7 precursors, its temperatures of decomposition were a mean 219 K from the published ones (42% of the absolute temperature; +162 K with its sign), or 120 K (23%; +40 K) if their carbon can become graphite, against 85 K for guessing their median. Many of the published ones are only upper bounds, and one is disputed. On the old cases, which are no test of the changes, it grew the metal in 19 of the 24 that did (RPBE in 4, and rev-vdW-DF2 in 2 if every adsorbate crowds every other), and wrongly in 3 of the 11 that didn't. It was off by 78 K (16%; +58 K) in 18 lowest reported temperatures of growth, against 47 K for guessing, and by 267 K (50%; +255 K) in 8 of decomposition, or 126 K (24%; +37 K) with graphite, against 86 K. Temperatures outside 50 to 650 °C count as those ends, and without graphite 9 of the 15 precursors didn't decompose below 650 °C. Most of the processes that grew the metal burn the ligands of Ru, Rh or Ir, and none confirms the model's growth from a chloride, or of a silicide or an aluminide. The model also missed our pass mark on published processes for Co, Cu, Ni, Pt, W and four nitrides, with no silicide or aluminide among them. They were listed beforehand, but the model was then changed after runs on closely related cycles, and a few weren't calculated. In rev-vdW-DF2 it grew the metal in 13 of 15 that did (7 if every adsorbate crowds every other, and 4 in RPBE), though two of those were only a Cu precursor's own decomposition. The count stayed at 13 until more of nitrogen's steps were added, which made it 14, but that came after these results had been seen, so the gain is no test. It grew the metal in just 2 of 12 more that had been set aside as poorer tests. It grew a conducting nitride in 2 of 10 that did, and only from 450 °C. Of 28 that gave an oxide, another nitride or nothing, it wrongly grew the conductor in 11 (4 with that crowding), and nothing in 14. With O₂ or O₃ as the only co-reactant, all 12 processes of Co, Cu, Ni and W really gave oxides, but it gave the metal in 7. It was off by a mean 122 K (23% of the absolute temperature; +89 K with its sign) in 11 lowest reported temperatures of growth, most of all on the nitrides, against 79 K for guessing their median. In 11 temperatures of decomposition, many only bounds and none on Cu or Ni, it was off by 264 K (51%; +264 K), or 135 K (26%; +84 K) with graphite, against 66 K. Those figures count as 650 °C the 2 that didn't grow below that, and the 7 that didn't decompose (1 with graphite)."], "members": [{"member": "Rh(C2H4)2(acac)", "note": "No temperature can be given in RPBE. The precursor's carbon has no sink in the model's main runs, so any that stays shuts the face, and limits the growth by assumption. A lack of deposition by the precursor alone, or a window's upper end, is therefore no sign that it's stable. In the other limit, if its carbon can also become graphite with no barrier, which may be too easy, the precursor alone first goes on depositing at 150 °C in rev-vdW-DF2. Only bare C atoms and chains become graphite, so any other fragments can jam the face, and delay that by over 100 K. Near or below the simulated amounts of CHC*, DFT's layers rebuild the face or react, so their saturation is unsure, and a real face may go on reacting.", "rev-vdW-DF2": 423.0, "r²SCAN+rVV10": 448.0, "optB88-vdW": 423.0}, {"member": "Rh(C2H4)2Cp", "note": "No temperature can be given in RPBE. The precursor's carbon has no sink in the model's main runs, so any that stays shuts the face, and limits the growth by assumption. A lack of deposition by the precursor alone, or a window's upper end, is therefore no sign that it's stable. In the other limit, if its carbon can also become graphite with no barrier, which may be too easy, the precursor alone first goes on depositing at 350 °C in rev-vdW-DF2. Only bare C atoms and chains become graphite, so any other fragments can jam the face, and delay that by over 100 K.", "rev-vdW-DF2": 623.0, "r²SCAN+rVV10": 648.0, "optB88-vdW": 648.0}, {"member": "Rh(CH2CHCH2)(CO)2", "note": "The precursor's carbon has no sink in the model's main runs, so any that stays shuts the face, and limits the growth by assumption. A lack of deposition by the precursor alone, or a window's upper end, is therefore no sign that it's stable. In the other limit, if its carbon can also become graphite with no barrier, which may be too easy, the precursor alone first goes on depositing at 200 °C in rev-vdW-DF2. Only bare C atoms and chains become graphite, so any other fragments can jam the face, and delay that by over 100 K.", "rev-vdW-DF2": 473.0, "r²SCAN+rVV10": 498.0, "optB88-vdW": 448.0, "RPBE": 448.0}, {"member": "Rh(CH2CHCH2)3", "note": "As the precursor lands, a ligand already lets go of much of its hold on the metal, so its binding includes that, and its first barriers aren't those of the whole molecule. Whether a search finds such a form is partly chance, and can make similar precursors' binding differ by over 2 eV. The precursor's carbon has no sink in the model's main runs, so any that stays shuts the face, and limits the growth by assumption. A lack of deposition by the precursor alone, or a window's upper end, is therefore no sign that it's stable. In the other limit, if its carbon can also become graphite with no barrier, which may be too easy, the precursor alone first goes on depositing at 175 °C in rev-vdW-DF2. Only bare C atoms and chains become graphite, so any other fragments can jam the face, and delay that by over 100 K.", "rev-vdW-DF2": 448.0, "r²SCAN+rVV10": 473.0, "optB88-vdW": 448.0, "RPBE": 423.0}, {"member": "Rh(CH2CHCHCH2)Cp", "note": "As the precursor lands, a ligand already lets go of much of its hold on the metal, so its binding includes that, and its first barriers aren't those of the whole molecule. Whether a search finds such a form is partly chance, and can make similar precursors' binding differ by over 2 eV. The precursor's carbon has no sink in the model's main runs, so any that stays shuts the face, and limits the growth by assumption. A lack of deposition by the precursor alone, or a window's upper end, is therefore no sign that it's stable. In the other limit, if its carbon can also become graphite with no barrier, which may be too easy, the precursor alone first goes on depositing at 450 °C in rev-vdW-DF2. Only bare C atoms and chains become graphite, so any other fragments can jam the face, and delay that by over 100 K.", "rev-vdW-DF2": 723.0, "r²SCAN+rVV10": 773.0, "optB88-vdW": 723.0, "RPBE": 648.0}, {"member": "Rh(EtCp)(CO)2", "note": "The precursor's carbon has no sink in the model's main runs, so any that stays shuts the face, and limits the growth by assumption. A lack of deposition by the precursor alone, or a window's upper end, is therefore no sign that it's stable. In the other limit, if its carbon can also become graphite with no barrier, which may be too easy, the precursor alone first goes on depositing at 325 °C in rev-vdW-DF2. Only bare C atoms and chains become graphite, so any other fragments can jam the face, and delay that by over 100 K.", "rev-vdW-DF2": 598.0, "r²SCAN+rVV10": 648.0, "optB88-vdW": 498.0, "RPBE": 348.0}, {"member": "Rh(EtCp)(chd)", "note": "No temperature can be given in RPBE. The precursor's carbon has no sink in the model's main runs, so any that stays shuts the face, and limits the growth by assumption. A lack of deposition by the precursor alone, or a window's upper end, is therefore no sign that it's stable. In the other limit, if its carbon can also become graphite with no barrier, which may be too easy, the precursor alone first goes on depositing at 325 °C in rev-vdW-DF2. Only bare C atoms and chains become graphite, so any other fragments can jam the face, and delay that by over 100 K.", "rev-vdW-DF2": 598.0, "r²SCAN+rVV10": 623.0, "optB88-vdW": 598.0}, {"member": "Rh(EtCp)(cod)", "note": "No temperature can be given in RPBE. The precursor's carbon has no sink in the model's main runs, so any that stays shuts the face, and limits the growth by assumption. A lack of deposition by the precursor alone, or a window's upper end, is therefore no sign that it's stable. In the other limit, if its carbon can also become graphite with no barrier, which may be too easy, the precursor alone first goes on depositing at 325 °C in rev-vdW-DF2. Only bare C atoms and chains become graphite, so any other fragments can jam the face, and delay that by over 100 K.", "rev-vdW-DF2": 598.0, "r²SCAN+rVV10": 623.0, "optB88-vdW": 623.0}, {"member": "Rh(Me-amd)(CO)2", "note": "The precursor's carbon has no sink in the model's main runs, so any that stays shuts the face, and limits the growth by assumption. A lack of deposition by the precursor alone, or a window's upper end, is therefore no sign that it's stable. In the other limit, if its carbon can also become graphite with no barrier, which may be too easy, the precursor alone first goes on depositing at 275 °C in rev-vdW-DF2. Only bare C atoms and chains become graphite, so any other fragments can jam the face, and delay that by over 100 K.", "rev-vdW-DF2": 548.0, "r²SCAN+rVV10": 573.0, "optB88-vdW": 548.0}, {"member": "Rh(MeCp)(chd)", "note": "No temperature can be given in RPBE. The precursor's carbon has no sink in the model's main runs, so any that stays shuts the face, and limits the growth by assumption. A lack of deposition by the precursor alone, or a window's upper end, is therefore no sign that it's stable. In the other limit, if its carbon can also become graphite with no barrier, which may be too easy, the precursor alone first goes on depositing at 375 °C in rev-vdW-DF2. Only bare C atoms and chains become graphite, so any other fragments can jam the face, and delay that by over 100 K.", "rev-vdW-DF2": 648.0, "r²SCAN+rVV10": 673.0, "optB88-vdW": 648.0}, {"member": "Rh(acac)(CO)2", "note": "The precursor's carbon has no sink in the model's main runs, so any that stays shuts the face, and limits the growth by assumption. A lack of deposition by the precursor alone, or a window's upper end, is therefore no sign that it's stable. In the other limit, if its carbon can also become graphite with no barrier, which may be too easy, the precursor alone first goes on depositing at 150 °C in rev-vdW-DF2. Only bare C atoms and chains become graphite, so any other fragments can jam the face, and delay that by over 100 K. Near or below the simulated amounts of CHC*, DFT's layers rebuild the face or react, so their saturation is unsure, and a real face may go on reacting.", "rev-vdW-DF2": 423.0, "r²SCAN+rVV10": 448.0, "optB88-vdW": 423.0, "RPBE": 423.0}, {"member": "Rh(acac)(cod)", "note": "No temperature can be given in RPBE. The precursor's carbon has no sink in the model's main runs, so any that stays shuts the face, and limits the growth by assumption. A lack of deposition by the precursor alone, or a window's upper end, is therefore no sign that it's stable. In the other limit, if its carbon can also become graphite with no barrier, which may be too easy, the precursor alone first goes on depositing at 375 °C in rev-vdW-DF2. Only bare C atoms and chains become graphite, so any other fragments can jam the face, and delay that by over 100 K.", "rev-vdW-DF2": 648.0, "r²SCAN+rVV10": 673.0, "optB88-vdW": 723.0}, {"member": "Rh(acac)3", "note": "No temperature can be given in RPBE. The precursor's carbon has no sink in the model's main runs, so any that stays shuts the face, and limits the growth by assumption. A lack of deposition by the precursor alone, or a window's upper end, is therefore no sign that it's stable. In the other limit, if its carbon can also become graphite with no barrier, which may be too easy, the precursor alone first goes on depositing at 225 °C in rev-vdW-DF2. Only bare C atoms and chains become graphite, so any other fragments can jam the face, and delay that by over 100 K.", "rev-vdW-DF2": 498.0, "r²SCAN+rVV10": 498.0, "optB88-vdW": 473.0}, {"member": "Rh(cod)Cp", "note": "No temperature can be given in RPBE. The precursor's carbon has no sink in the model's main runs, so any that stays shuts the face, and limits the growth by assumption. A lack of deposition by the precursor alone, or a window's upper end, is therefore no sign that it's stable. In the other limit, if its carbon can also become graphite with no barrier, which may be too easy, the precursor alone first goes on depositing at 375 °C in rev-vdW-DF2. Only bare C atoms and chains become graphite, so any other fragments can jam the face, and delay that by over 100 K.", "rev-vdW-DF2": 648.0, "r²SCAN+rVV10": 673.0, "optB88-vdW": 673.0}, {"member": "Rh(hfac)(CO)2", "note": "No temperature can be given in rev-vdW-DF2, r²SCAN+rVV10, optB88-vdW and RPBE. The precursor's carbon has no sink in the model's main runs, so any that stays shuts the face, and limits the growth by assumption. A lack of deposition by the precursor alone, or a window's upper end, is therefore no sign that it's stable. In the other limit, if its carbon can also become graphite with no barrier, which may be too easy, the precursor alone still stops up to 650 °C in rev-vdW-DF2. Other residues, or fragments that don't reach bare C, can still shut the face, so that is no sign of stability either."}, {"member": "RhCp(CO)2", "note": "The precursor's carbon has no sink in the model's main runs, so any that stays shuts the face, and limits the growth by assumption. A lack of deposition by the precursor alone, or a window's upper end, is therefore no sign that it's stable. In the other limit, if its carbon can also become graphite with no barrier, which may be too easy, the precursor alone first goes on depositing at 400 °C in rev-vdW-DF2. Only bare C atoms and chains become graphite, so any other fragments can jam the face, and delay that by over 100 K.", "rev-vdW-DF2": 673.0, "r²SCAN+rVV10": 673.0, "optB88-vdW": 673.0, "RPBE": 598.0}, {"member": "RhH(CO)4", "note": "Perhaps lower in optB88-vdW and RPBE. The precursor's carbon has no sink in the model's main runs, so any that stays shuts the face, and limits the growth by assumption. A lack of deposition by the precursor alone, or a window's upper end, is therefore no sign that it's stable. In the other limit, if its carbon can also become graphite with no barrier, which may be too easy, the precursor alone first goes on depositing at 75 °C in rev-vdW-DF2. Only bare C atoms and chains become graphite, so any other fragments can jam the face, and delay that by over 100 K.", "rev-vdW-DF2": 348.0, "optB88-vdW": 323.0, "RPBE": 323.0}, {"member": "[RhCl(CO)2]2", "note": "The precursor's carbon has no sink in the model's main runs, so any that stays shuts the face, and limits the growth by assumption. A lack of deposition by the precursor alone, or a window's upper end, is therefore no sign that it's stable. In the other limit, if its carbon can also become graphite with no barrier, which may be too easy, the precursor alone first goes on depositing at 250 °C in rev-vdW-DF2. Only bare C atoms and chains become graphite, so any other fragments can jam the face, and delay that by over 100 K. RhCl3 (which is assumed to be as volatile as RhI3) leaves as fast as its vapour pressure in the model allows at 475 to 650 °C in rev-vdW-DF2; 550 to 650 °C in r²SCAN+rVV10; 525 to 650 °C in optB88-vdW. That rate is an upper bound, and the pressure can be several powers of ten off, so any etching, onset or end of growth there is unsure.", "rev-vdW-DF2": 523.0, "r²SCAN+rVV10": 573.0, "optB88-vdW": 523.0, "RPBE": 423.0}]}, {"quantity": "the width of the film's window of self-limited growth up to 400 °C, in K (25 for each temperature in it)", "methods_and_checks": ["Our own mean-field simulations of thermal ALD on one face of the film, every 25 °C from 50 to 650 °C, with rate constants from plane-wave DFT: rev-vdW-DF2's structures and vibrations, and each functional's single points. Doses are 10 Pa of the precursor for 2 s and 100 Pa of each co-reactant for 10 s. optB88-vdW is close kin to rev-vdW-DF2, and RPBE has no dispersion, which can give a molecule a false barrier to landing. The model has only the film's own surface and buries free carbon only where a quantity says so, so it can miss the decomposition that ends a real window. It assumes that by-products never return, so that an uphill cycle can run, that a dose of Si or B limits itself, and that just one layer of a compound film can react in a cycle, and mixes freely. It also assumes that H and a co-reactant's own species don't crowd the precursor's, though in DFT's layers they do. Many windows rest on that, so a note gives rev-vdW-DF2's value with shared crowding where it differs. Each cycle has its own list of steps, whose choice can change a carbon-bearing precursor's growth hundreds of times, and decide whether there is any. A full layer can jam, since a step's products need their whole size in it, which can give a false lack of growth. Growth can be very sensitive to those sizes: making one residue 7% smaller cut one cycle's a hundredfold, and giving fragments that differ only in H their own sizes, in place of one, moved some onsets by over 200 K, in several functionals alike. Growth counts as the film's where it's near its composition, the precursor doesn't go on depositing with its residues, and no one foreign solid stays favoured, with over one atom a nm² of its foreign elements on the face, through all the doses (in unlimited growth, the precursor's) of the last cycle, or of most of the last ones where they swing. One usually is after some dose, so a real film may be impure. Growth doesn't count as self-limited where a longer dose of the precursor, or of a co-reactant with Al or Zn, was found to raise the deposit steeply, to several layers. All four functionals put every checked deposition from a halide, a carbonyl or RuO4 too far uphill, by about half of its enthalpy's mean size, so a lack of growth, or etching, may be false even where they agree. This model missed our pass mark against published processes (70% of each outcome right, and temperatures within 50 K, better than guessing their median and 75% in order). So did an earlier version, whose cases guided its changes. It ran at its own doses, on flat faces, and is fitted to no case, but wasn't built blind to any. Growth counted, self-limited or not, at any temperature that the paper tried, unless one foreign solid stayed favoured. The figures are rev-vdW-DF2's. Its new cases are too few for a pass. Of 6 processes that grew the metal, it grew it in 3, but all of those are just old cases with one more dose. In 6 that grew an oxide or a nitride, it grew no metal, but nothing else either. For 7 precursors, its temperatures of decomposition were a mean 219 K from the published ones (42% of the absolute temperature; +162 K with its sign), or 120 K (23%; +40 K) if their carbon can become graphite, against 85 K for guessing their median. Many of the published ones are only upper bounds, and one is disputed. On the old cases, which are no test of the changes, it grew the metal in 19 of the 24 that did (RPBE in 4, and rev-vdW-DF2 in 2 if every adsorbate crowds every other), and wrongly in 3 of the 11 that didn't. It was off by 78 K (16%; +58 K) in 18 lowest reported temperatures of growth, against 47 K for guessing, and by 267 K (50%; +255 K) in 8 of decomposition, or 126 K (24%; +37 K) with graphite, against 86 K. Temperatures outside 50 to 650 °C count as those ends, and without graphite 9 of the 15 precursors didn't decompose below 650 °C. Most of the processes that grew the metal burn the ligands of Ru, Rh or Ir, and none confirms the model's growth from a chloride, or of a silicide or an aluminide. The model also missed our pass mark on published processes for Co, Cu, Ni, Pt, W and four nitrides, with no silicide or aluminide among them. They were listed beforehand, but the model was then changed after runs on closely related cycles, and a few weren't calculated. In rev-vdW-DF2 it grew the metal in 13 of 15 that did (7 if every adsorbate crowds every other, and 4 in RPBE), though two of those were only a Cu precursor's own decomposition. The count stayed at 13 until more of nitrogen's steps were added, which made it 14, but that came after these results had been seen, so the gain is no test. It grew the metal in just 2 of 12 more that had been set aside as poorer tests. It grew a conducting nitride in 2 of 10 that did, and only from 450 °C. Of 28 that gave an oxide, another nitride or nothing, it wrongly grew the conductor in 11 (4 with that crowding), and nothing in 14. With O₂ or O₃ as the only co-reactant, all 12 processes of Co, Cu, Ni and W really gave oxides, but it gave the metal in 7. It was off by a mean 122 K (23% of the absolute temperature; +89 K with its sign) in 11 lowest reported temperatures of growth, most of all on the nitrides, against 79 K for guessing their median. In 11 temperatures of decomposition, many only bounds and none on Cu or Ni, it was off by 264 K (51%; +264 K), or 135 K (26%; +84 K) with graphite, against 66 K. Those figures count as 650 °C the 2 that didn't grow below that, and the 7 that didn't decompose (1 with graphite)."], "members": [{"member": "Rh(C2H4)2(acac)", "note": "The precursor's carbon has no sink in the model's main runs, so any that stays shuts the face, and limits the growth by assumption. A lack of deposition by the precursor alone, or a window's upper end, is therefore no sign that it's stable. In the other limit, if its carbon can also become graphite with no barrier, which may be too easy, the precursor alone first goes on depositing at 150 °C in rev-vdW-DF2. Only bare C atoms and chains become graphite, so any other fragments can jam the face, and delay that by over 100 K. Near or below the simulated amounts of CHC*, DFT's layers rebuild the face or react, so their saturation is unsure, and a real face may go on reacting.", "rev-vdW-DF2": 0.0, "r²SCAN+rVV10": 0.0, "optB88-vdW": 0.0, "RPBE": 0.0}, {"member": "Rh(C2H4)2Cp", "note": "The precursor's carbon has no sink in the model's main runs, so any that stays shuts the face, and limits the growth by assumption. A lack of deposition by the precursor alone, or a window's upper end, is therefore no sign that it's stable. In the other limit, if its carbon can also become graphite with no barrier, which may be too easy, the precursor alone first goes on depositing at 350 °C in rev-vdW-DF2. Only bare C atoms and chains become graphite, so any other fragments can jam the face, and delay that by over 100 K.", "rev-vdW-DF2": 0.0, "r²SCAN+rVV10": 0.0, "optB88-vdW": 0.0, "RPBE": 0.0}, {"member": "Rh(CH2CHCH2)(CO)2", "note": "The precursor's carbon has no sink in the model's main runs, so any that stays shuts the face, and limits the growth by assumption. A lack of deposition by the precursor alone, or a window's upper end, is therefore no sign that it's stable. In the other limit, if its carbon can also become graphite with no barrier, which may be too easy, the precursor alone first goes on depositing at 200 °C in rev-vdW-DF2. Only bare C atoms and chains become graphite, so any other fragments can jam the face, and delay that by over 100 K.", "rev-vdW-DF2": 0.0, "r²SCAN+rVV10": 0.0, "optB88-vdW": 0.0, "RPBE": 0.0}, {"member": "Rh(CH2CHCH2)3", "note": "As the precursor lands, a ligand already lets go of much of its hold on the metal, so its binding includes that, and its first barriers aren't those of the whole molecule. Whether a search finds such a form is partly chance, and can make similar precursors' binding differ by over 2 eV. The precursor's carbon has no sink in the model's main runs, so any that stays shuts the face, and limits the growth by assumption. A lack of deposition by the precursor alone, or a window's upper end, is therefore no sign that it's stable. In the other limit, if its carbon can also become graphite with no barrier, which may be too easy, the precursor alone first goes on depositing at 175 °C in rev-vdW-DF2. Only bare C atoms and chains become graphite, so any other fragments can jam the face, and delay that by over 100 K.", "rev-vdW-DF2": 0.0, "r²SCAN+rVV10": 0.0, "optB88-vdW": 0.0, "RPBE": 0.0}, {"member": "Rh(CH2CHCHCH2)Cp", "note": "As the precursor lands, a ligand already lets go of much of its hold on the metal, so its binding includes that, and its first barriers aren't those of the whole molecule. Whether a search finds such a form is partly chance, and can make similar precursors' binding differ by over 2 eV. The precursor's carbon has no sink in the model's main runs, so any that stays shuts the face, and limits the growth by assumption. A lack of deposition by the precursor alone, or a window's upper end, is therefore no sign that it's stable. In the other limit, if its carbon can also become graphite with no barrier, which may be too easy, the precursor alone first goes on depositing at 450 °C in rev-vdW-DF2. Only bare C atoms and chains become graphite, so any other fragments can jam the face, and delay that by over 100 K.", "rev-vdW-DF2": 0.0, "r²SCAN+rVV10": 0.0, "optB88-vdW": 0.0, "RPBE": 0.0}, {"member": "Rh(EtCp)(CO)2", "note": "The precursor's carbon has no sink in the model's main runs, so any that stays shuts the face, and limits the growth by assumption. A lack of deposition by the precursor alone, or a window's upper end, is therefore no sign that it's stable. In the other limit, if its carbon can also become graphite with no barrier, which may be too easy, the precursor alone first goes on depositing at 325 °C in rev-vdW-DF2. Only bare C atoms and chains become graphite, so any other fragments can jam the face, and delay that by over 100 K. Growth counts as self-limited at 125 °C in RPBE, though it's unlimited at a lower temperature. Only thresholds tell the two apart, so it may still rise in step with the dose.", "rev-vdW-DF2": 0.0, "r²SCAN+rVV10": 0.0, "optB88-vdW": 0.0, "RPBE": 0.0}, {"member": "Rh(EtCp)(chd)", "note": "The precursor's carbon has no sink in the model's main runs, so any that stays shuts the face, and limits the growth by assumption. A lack of deposition by the precursor alone, or a window's upper end, is therefore no sign that it's stable. In the other limit, if its carbon can also become graphite with no barrier, which may be too easy, the precursor alone first goes on depositing at 325 °C in rev-vdW-DF2. Only bare C atoms and chains become graphite, so any other fragments can jam the face, and delay that by over 100 K.", "rev-vdW-DF2": 0.0, "r²SCAN+rVV10": 0.0, "optB88-vdW": 0.0, "RPBE": 0.0}, {"member": "Rh(EtCp)(cod)", "note": "The precursor's carbon has no sink in the model's main runs, so any that stays shuts the face, and limits the growth by assumption. A lack of deposition by the precursor alone, or a window's upper end, is therefore no sign that it's stable. In the other limit, if its carbon can also become graphite with no barrier, which may be too easy, the precursor alone first goes on depositing at 325 °C in rev-vdW-DF2. Only bare C atoms and chains become graphite, so any other fragments can jam the face, and delay that by over 100 K.", "rev-vdW-DF2": 0.0, "r²SCAN+rVV10": 0.0, "optB88-vdW": 0.0, "RPBE": 0.0}, {"member": "Rh(Me-amd)(CO)2", "note": "The precursor's carbon has no sink in the model's main runs, so any that stays shuts the face, and limits the growth by assumption. A lack of deposition by the precursor alone, or a window's upper end, is therefore no sign that it's stable. In the other limit, if its carbon can also become graphite with no barrier, which may be too easy, the precursor alone first goes on depositing at 275 °C in rev-vdW-DF2. Only bare C atoms and chains become graphite, so any other fragments can jam the face, and delay that by over 100 K. Growth counts as self-limited at 300 °C in rev-vdW-DF2; 150 to 375 °C in RPBE, though it's unlimited at a lower temperature. Only thresholds tell the two apart, so it may still rise in step with the dose.", "rev-vdW-DF2": 0.0, "r²SCAN+rVV10": 0.0, "optB88-vdW": 0.0, "RPBE": 50.0}, {"member": "Rh(MeCp)(chd)", "note": "The precursor's carbon has no sink in the model's main runs, so any that stays shuts the face, and limits the growth by assumption. A lack of deposition by the precursor alone, or a window's upper end, is therefore no sign that it's stable. In the other limit, if its carbon can also become graphite with no barrier, which may be too easy, the precursor alone first goes on depositing at 375 °C in rev-vdW-DF2. Only bare C atoms and chains become graphite, so any other fragments can jam the face, and delay that by over 100 K.", "rev-vdW-DF2": 0.0, "r²SCAN+rVV10": 0.0, "optB88-vdW": 0.0, "RPBE": 0.0}, {"member": "Rh(acac)(CO)2", "note": "The precursor's carbon has no sink in the model's main runs, so any that stays shuts the face, and limits the growth by assumption. A lack of deposition by the precursor alone, or a window's upper end, is therefore no sign that it's stable. In the other limit, if its carbon can also become graphite with no barrier, which may be too easy, the precursor alone first goes on depositing at 150 °C in rev-vdW-DF2. Only bare C atoms and chains become graphite, so any other fragments can jam the face, and delay that by over 100 K. Near or below the simulated amounts of CHC*, DFT's layers rebuild the face or react, so their saturation is unsure, and a real face may go on reacting.", "rev-vdW-DF2": 0.0, "r²SCAN+rVV10": 0.0, "optB88-vdW": 0.0, "RPBE": 0.0}, {"member": "Rh(acac)(cod)", "note": "The precursor's carbon has no sink in the model's main runs, so any that stays shuts the face, and limits the growth by assumption. A lack of deposition by the precursor alone, or a window's upper end, is therefore no sign that it's stable. In the other limit, if its carbon can also become graphite with no barrier, which may be too easy, the precursor alone first goes on depositing at 375 °C in rev-vdW-DF2. Only bare C atoms and chains become graphite, so any other fragments can jam the face, and delay that by over 100 K.", "rev-vdW-DF2": 0.0, "r²SCAN+rVV10": 0.0, "optB88-vdW": 0.0, "RPBE": 0.0}, {"member": "Rh(acac)3", "note": "The precursor's carbon has no sink in the model's main runs, so any that stays shuts the face, and limits the growth by assumption. A lack of deposition by the precursor alone, or a window's upper end, is therefore no sign that it's stable. In the other limit, if its carbon can also become graphite with no barrier, which may be too easy, the precursor alone first goes on depositing at 225 °C in rev-vdW-DF2. Only bare C atoms and chains become graphite, so any other fragments can jam the face, and delay that by over 100 K.", "rev-vdW-DF2": 0.0, "r²SCAN+rVV10": 0.0, "optB88-vdW": 0.0, "RPBE": 0.0}, {"member": "Rh(cod)Cp", "note": "The precursor's carbon has no sink in the model's main runs, so any that stays shuts the face, and limits the growth by assumption. A lack of deposition by the precursor alone, or a window's upper end, is therefore no sign that it's stable. In the other limit, if its carbon can also become graphite with no barrier, which may be too easy, the precursor alone first goes on depositing at 375 °C in rev-vdW-DF2. Only bare C atoms and chains become graphite, so any other fragments can jam the face, and delay that by over 100 K.", "rev-vdW-DF2": 0.0, "r²SCAN+rVV10": 0.0, "optB88-vdW": 0.0, "RPBE": 0.0}, {"member": "Rh(hfac)(CO)2", "note": "The precursor's carbon has no sink in the model's main runs, so any that stays shuts the face, and limits the growth by assumption. A lack of deposition by the precursor alone, or a window's upper end, is therefore no sign that it's stable. In the other limit, if its carbon can also become graphite with no barrier, which may be too easy, the precursor alone still stops up to 650 °C in rev-vdW-DF2. Other residues, or fragments that don't reach bare C, can still shut the face, so that is no sign of stability either.", "rev-vdW-DF2": 0.0, "r²SCAN+rVV10": 0.0, "optB88-vdW": 0.0, "RPBE": 0.0}, {"member": "RhCl3", "note": "In rev-vdW-DF2, if it is as volatile as RhI3, RhCl3's dose is over 10,000 times its vapour pressure at 50 to 575 °C, so it would probably just condense there. The model doesn't let it, so any growth there may be false.", "rev-vdW-DF2": 0.0, "r²SCAN+rVV10": 0.0, "optB88-vdW": 0.0, "RPBE": 0.0}, {"member": "RhCp(CO)2", "note": "The precursor's carbon has no sink in the model's main runs, so any that stays shuts the face, and limits the growth by assumption. A lack of deposition by the precursor alone, or a window's upper end, is therefore no sign that it's stable. In the other limit, if its carbon can also become graphite with no barrier, which may be too easy, the precursor alone first goes on depositing at 400 °C in rev-vdW-DF2. Only bare C atoms and chains become graphite, so any other fragments can jam the face, and delay that by over 100 K.", "rev-vdW-DF2": 0.0, "r²SCAN+rVV10": 0.0, "optB88-vdW": 0.0, "RPBE": 0.0}, {"member": "RhF6", "note": "At 300 °C rev-vdW-DF2 favours solid RhF3 after RhF6, by 0.72 eV an atom; and C after CH3OH, by 0.38 eV an atom. The model keeps such atoms on top, for another dose to remove, so a real film may be less pure, or that solid. RhF4 or RhF5 leaves as fast as its vapour pressure in the model allows at 75 to 125 °C in rev-vdW-DF2; 150 to 225 °C in r²SCAN+rVV10; 125 to 200 °C in optB88-vdW. That rate is an upper bound, and the pressure can be several powers of ten off, so any etching, onset or end of growth there is unsure. At 150 °C in optB88-vdW the cycles don't settle, but swing, and their mean is given. Such swings need the model's uniform layer, and may not be real. Up to 400 °C the film is etched as RhF4 in only some functionals (350 to 375 °C in RPBE), so that may be their error. Up to 400 °C the film is etched as RhF5 in only some functionals (400 °C in RPBE), so that may be their error. Near or below the simulated amounts of F*, DFT's layers rebuild the face or react, so their saturation is unsure, and a real face may go on reacting.", "rev-vdW-DF2": 75.0, "r²SCAN+rVV10": 75.0, "RPBE": 75.0}, {"member": "RhH(CO)4", "note": "The precursor's carbon has no sink in the model's main runs, so any that stays shuts the face, and limits the growth by assumption. A lack of deposition by the precursor alone, or a window's upper end, is therefore no sign that it's stable. In the other limit, if its carbon can also become graphite with no barrier, which may be too easy, the precursor alone first goes on depositing at 75 °C in rev-vdW-DF2. Only bare C atoms and chains become graphite, so any other fragments can jam the face, and delay that by over 100 K.", "rev-vdW-DF2": 0.0, "r²SCAN+rVV10": 0.0, "RPBE": 0.0}, {"member": "RhH(PF3)4", "note": "Growth counts as self-limited at 200 to 225 °C in rev-vdW-DF2; 200 to 250 °C in r²SCAN+rVV10; 200 to 225 °C in optB88-vdW, though it's unlimited at a lower temperature. Only thresholds tell the two apart, so it may still rise in step with the dose.", "rev-vdW-DF2": 0.0, "r²SCAN+rVV10": 0.0, "optB88-vdW": 0.0, "RPBE": 0.0}, {"member": "[RhCl(CO)2]2", "note": "The precursor's carbon has no sink in the model's main runs, so any that stays shuts the face, and limits the growth by assumption. A lack of deposition by the precursor alone, or a window's upper end, is therefore no sign that it's stable. In the other limit, if its carbon can also become graphite with no barrier, which may be too easy, the precursor alone first goes on depositing at 250 °C in rev-vdW-DF2. Only bare C atoms and chains become graphite, so any other fragments can jam the face, and delay that by over 100 K. RhCl3 (which is assumed to be as volatile as RhI3) leaves as fast as its vapour pressure in the model allows at 475 to 650 °C in rev-vdW-DF2; 550 to 650 °C in r²SCAN+rVV10; 525 to 650 °C in optB88-vdW. That rate is an upper bound, and the pressure can be several powers of ten off, so any etching, onset or end of growth there is unsure. At 250 °C in rev-vdW-DF2; 300 to 325 °C in r²SCAN+rVV10; 250 to 275 °C in optB88-vdW the face grows under a layer of RhCl3*, whose volatility is assumed and whose size is rough, so that growth may be false.", "rev-vdW-DF2": 0.0, "r²SCAN+rVV10": 0.0, "optB88-vdW": 0.0, "RPBE": 0.0}, {"member": "[RhCl(PF3)2]2", "note": "RhCl3 (which is assumed to be as volatile as RhI3) leaves as fast as its vapour pressure in the model allows at 550 to 625 °C in r²SCAN+rVV10; 525 °C in optB88-vdW. That rate is an upper bound, and the pressure can be several powers of ten off, so any etching, onset or end of growth there is unsure. Growth counts as self-limited at 425 to 450 °C in r²SCAN+rVV10, though it's unlimited at a lower temperature. Only thresholds tell the two apart, so it may still rise in step with the dose.", "rev-vdW-DF2": 0.0, "r²SCAN+rVV10": 0.0, "optB88-vdW": 0.0, "RPBE": 0.0}]}]}